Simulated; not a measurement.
{"material": "F-43m InSb(110) on Fd-3m Ag₂MoO₄(110)", "family": "junctions of semiconductors and insulators", "design": {"substrate": "Ag2MoO4", "film": "InSb", "fit": 1}, "method": "One abrupt interface between two stoichiometric slabs in vacuum, at 0 K, with the film strained to the substrate. Indices are on the axes of each space group's standard setting. Each crystal was relaxed beforehand in r²SCAN+rVV10 in VASP. The learned potential PET-MAD ranked its faces and endings, and with D3 chose the arrangement, and but for magnetic metals and some other magnets set the film's thinning and inner displacements and each slab's far face, which DFT holds as they are. r²SCAN+rVV10 in our DFT code (PAW, 480 eV, dipole correction) relaxed up to 6 Å on each side of the interface, and the same atoms of each slab alone, for up to three pairs of endings. The values are those of the pair with the highest work of separation less the cost of its two cuts, which is the potential's less what the bare slabs gain in DFT. Band edges are those of the unstrained bulk crystals in HSE06, plus any spin–orbit shift from r²SCAN in VASP, lined up by the atoms' potentials in each slab's middle, and followed to the interface along any field there.", "check_against_measurements": {"summary": "The valence offsets were compared with published measurements on 103 pairs, whatever face was measured, and the conduction offsets on 40, many of them derived from measured gaps. They were 0.91 and 0.93 eV off (root mean square). Half of the valence offsets were within 0.38 eV, but 19 missed by over 1 eV, and the worst by 3.9 eV. Sorted afterwards, those with a face that is said to be made neutral by a partly filled plane, or with a warning of a field, did no better than predicting no change, and those with a gap of over 6 eV were about 1.2 eV off. The work and the dipole are unchecked. About a fifth of the library was added after this comparison: most of its magnets, ordered alloys and semimetals, every crystal of over 24 atoms, and those with Pr, Nd or a noble gas.", "properties": {"valence offset": {"bar": "missed, with a mean error in a change of 0.92 eV, against a bar of 0.35 and 1.76 for predicting no change", "least_change_taken_as_resolved": "0.95 eV"}, "conduction offset": {"bar": "missed, with a mean error in a change of 0.70 eV, against a bar of 0.35 and 1.42 for predicting no change", "least_change_taken_as_resolved": "0.95 eV"}}}, "known_limit": "Our DFT code often warns that a k-mesh, which is shifted off Γ, lacks the crystal's symmetry. For 107 bulk crystals with that warning, the HSE06 gaps were within 0.1 eV of VASP's. Its effect on the slabs is untested.", "warnings": ["Nothing tests how far the two crystals would react in time, or whether this interface could be grown. Other faces, endings or oxygen contents can give very different values."], "caution": "Some of these results are doubtful; see the notes after them.", "substrate": {"formula": "Ag2MoO4", "space_group": "Fd-3m", "lattice_lengths_A": [9.24, 9.24, 9.24], "face": "(110)", "cells_in_the_ending": 1, "outer_planes_before_relaxing": "AgO₂, Ag₂Mo₂O₄ at 1.6 Å (the cut goes through a plane of Ag₂O₄, and leaves it partly filled, with AgO₂)", "on_the_relaxed_bare_face": "each element's outermost atom lies at a depth of 0.0 Å for O, 0.3 Å for Ag and 1.2 Å for Mo", "hse06_gap_eV": 3.5, "r2scan_rvv10_gap_without_spin_orbit_coupling_eV": 2.34, "spin_orbit_coupling_included": true, "bare_ionisation_energy_eV": 7.01, "bare_electron_affinity_eV": 3.51}, "film": {"formula": "InSb", "space_group": "F-43m", "lattice_lengths_A": [6.528, 6.528, 6.528], "face": "(110)", "cells_in_the_ending": 1, "outer_planes_before_relaxing": "InSb, InSb at 2.3 Å", "on_the_relaxed_bare_face": "each element's outermost atom lies at a depth of 0.0 Å for Sb and 0.8 Å for In", "note": "The lattice lengths are the unstrained crystal's, and the bare levels the strained film's.", "hse06_gap_eV": 0.09, "r2scan_rvv10_gap_without_spin_orbit_coupling_eV": 0.09, "spin_orbit_coupling_included": true, "bare_ionisation_energy_eV": 4.61, "bare_electron_affinity_eV": 4.52}, "fit": "2 cells of InSb(110) on 1 of Ag₂MoO₄(110), with [001] along [1-10], in 60.4 Å² and 124 atoms; the film is strained by +0.1% and +0.1% in the plane and +0.0% along its normal", "values": {"valence_offset_eV": 2.06, "conduction_offset_eV": -1.34, "work_of_separation_J_per_m2": 0.88, "shortest_distance_across_A": 2.07, "interface_dipole_eV": -0.34, "alignment": "straddling (type I), with the lower conduction edge in InSb and the higher valence edge in InSb"}, "standard_errors": {}, "definitions": {"valence_offset_eV": "The film's valence edge less the substrate's.", "conduction_offset_eV": "The film's conduction edge less the substrate's.", "work_of_separation_J_per_m2": "The energy to part the interface into two relaxed slabs, with the film still strained.", "shortest_distance_across_A": "The shortest distance between an atom of the substrate and one of the film.", "interface_dipole_eV": "How far joining raises the film's levels against the substrate's, from where a common vacuum level puts them."}, "search": ["the learned potential PET-MAD, with D3's dispersion, relaxed 32 placings, and has a work of separation of 0.84 J/m² for this one", "Ag₂MoO₄ ends, before relaxing and in one cell of its face, in AgO₂, Ag₂Mo₂O₄ at 1.6 Å (the cut goes through a plane of Ag₂O₄, and leaves it partly filled, with AgO₂)", "InSb ends, before relaxing and in one cell of its face, in InSb, InSb at 2.3 Å"], "other_endings": [], "bonding": "shortest distance across 2.07 Å (Sb–O, the film's atom first); contacts within 1.17 times their covalent radii and 0.7 Å of both atoms' shortest: Sb–O 1.7 per nm² at 2.07 Å, In–O 3.3 per nm² at 2.23–2.30 Å, Sb–Ag 6.6 per nm² at 2.76–2.96 Å, In–Ag 3.3 per nm² at 2.87–2.94 Å", "structure": {"cell_A": [[6.534, 0.0, 0.0], [0.0, 9.24, 0.0], [0.0, 0.0, 56.0]], "symbols": "Ag O O Ag Ag Mo Mo O O O O O O Ag Ag O O Ag Ag Mo Mo O O O O O O Ag Ag O O Ag Ag Mo Mo O O O O O O Ag Ag O O Ag Ag Mo Mo O O O O O O Ag Ag O O Ag Ag Mo Mo O O O O O O Ag Ag O O Ag Ag Mo Mo O O O O O O Ag In Sb In Sb In Sb In Sb In Sb In Sb In Sb In Sb In Sb In Sb In Sb In Sb In Sb In Sb In Sb In Sb In Sb In Sb In Sb In Sb", "substrate_atoms": 84, "positions_from_the_learned_potential_A": [[0.5, 8.7, 7.73], [3.54, 0.6, 7.4], [6.44, 1.49, 7.44], [4.96, 5.6, 8.92], [1.75, 5.44, 8.84], [3.47, 8.62, 8.58], [6.42, 2.38, 8.94], [1.39, 3.34, 9.07], [2.17, 7.41, 8.11], [5.0, 3.45, 8.97], [5.07, 7.75, 8.63], [6.35, 1.23, 10.32], [3.14, 0.18, 10.13], [3.24, 3.16, 10.53], [0.04, 8.08, 10.59], [0.1, 5.69, 10.76], [3.3, 6.02, 10.72], [1.7, 1.15, 12.01], [4.73, 1.18, 12.08], [0.03, 4.61, 12.16], [3.27, 6.99, 12.19], [4.72, 8.01, 12.24], [5.08, 3.62, 12.09], [1.79, 7.99, 12.23], [1.45, 3.54, 12.16], [3.27, 5.9, 13.6], [0.0, 5.65, 13.6], [0.0, 8.08, 13.78], [3.27, 3.46, 13.78], [3.27, 1.03, 13.96], [0.0, 1.28, 13.96], [4.9, 5.77, 15.41], [1.63, 5.77, 15.41], [3.27, 0.0, 15.41], [0.0, 2.31, 15.41], [1.45, 3.34, 15.41], [1.81, 8.21, 15.41], [5.08, 3.34, 15.41], [4.72, 8.21, 15.41], [0.0, 1.28, 16.87], [3.27, 1.03, 16.87], [3.27, 3.46, 17.04], [0.0, 8.08, 17.04], [0.0, 5.65, 17.22], [3.27, 5.9, 17.22], [1.63, 1.16, 18.68], [4.9, 1.16, 18.68], [0.0, 4.62, 18.68], [3.27, 6.93, 18.68], [4.72, 7.96, 18.68], [5.08, 3.59, 18.68], [1.81, 7.96, 18.68], [1.45, 3.59, 18.68], [3.27, 5.9, 20.13], [0.0, 5.65, 20.13], [0.0, 8.08, 20.31], [3.27, 3.46, 20.31], [3.27, 1.03, 20.49], [0.0, 1.28, 20.49], [4.68, 5.74, 21.84], [1.7, 5.8, 21.86], [3.27, 0.05, 21.97], [0.09, 2.25, 21.97], [1.55, 3.22, 21.8], [1.82, 8.28, 22.0], [5.22, 3.33, 22.1], [4.69, 8.23, 21.98], [0.07, 1.17, 23.41], [3.3, 1.1, 23.46], [3.29, 3.65, 23.45], [6.47, 8.23, 23.82], [6.34, 5.98, 23.38], [2.74, 5.94, 24.1], [1.9, 1.35, 25.32], [4.85, 1.36, 25.16], [6.5, 4.85, 24.75], [3.0, 6.87, 25.57], [4.6, 7.73, 25.52], [4.89, 4.25, 25.28], [1.77, 8.11, 25.7], [0.99, 3.52, 24.36], [3.16, 5.84, 27.03], [0.67, 5.68, 26.2], [3.41, 1.49, 27.63], [2.06, 1.48, 47.78], [3.42, 8.41, 48.6], [4.8, 8.41, 46.1], [6.43, 1.48, 46.01], [1.58, 1.47, 43.73], [3.21, 8.4, 43.73], [4.85, 8.4, 41.43], [6.48, 1.47, 41.43], [1.58, 1.47, 39.12], [3.21, 8.4, 39.12], [4.85, 8.4, 36.81], [6.48, 1.47, 36.81], [1.58, 1.47, 34.5], [3.21, 8.4, 34.5], [4.85, 8.4, 32.2], [6.48, 1.47, 32.2], [1.43, 1.3, 29.88], [3.4, 8.45, 29.71], [5.42, 8.49, 27.45], [0.14, 1.81, 27.32], [2.06, 6.1, 47.78], [3.42, 3.79, 48.6], [4.8, 3.79, 46.1], [6.43, 6.1, 46.01], [1.58, 6.09, 43.73], [3.21, 3.78, 43.73], [4.85, 3.78, 41.43], [6.48, 6.09, 41.43], [1.58, 6.09, 39.12], [3.21, 3.78, 39.12], [4.85, 3.78, 36.81], [6.48, 6.09, 36.81], [1.58, 6.09, 34.5], [3.21, 3.78, 34.5], [4.85, 3.78, 32.2], [6.48, 6.09, 32.2], [1.84, 6.12, 30.06], [3.1, 3.61, 30.0], [4.36, 4.08, 27.48], [6.41, 5.97, 28.08]], "relaxed_positions_A": [[0.5, 8.7, 7.73], [3.54, 0.6, 7.4], [6.44, 1.49, 7.44], [4.96, 5.6, 8.92], [1.75, 5.44, 8.84], [3.47, 8.62, 8.58], [6.42, 2.38, 8.94], [1.39, 3.34, 9.07], [2.17, 7.41, 8.11], [5.0, 3.45, 8.97], [5.07, 7.75, 8.63], [6.35, 1.23, 10.32], [3.14, 0.18, 10.13], [3.24, 3.16, 10.53], [0.04, 8.08, 10.59], [0.1, 5.69, 10.76], [3.3, 6.02, 10.72], [1.7, 1.15, 12.01], [4.73, 1.18, 12.08], [0.03, 4.61, 12.16], [3.27, 6.99, 12.19], [4.72, 8.01, 12.24], [5.08, 3.62, 12.09], [1.79, 7.99, 12.23], [1.45, 3.54, 12.16], [3.27, 5.9, 13.6], [0.0, 5.65, 13.6], [0.0, 8.08, 13.78], [3.27, 3.46, 13.78], [3.27, 1.03, 13.96], [0.0, 1.28, 13.96], [4.9, 5.77, 15.41], [1.63, 5.77, 15.41], [3.27, 0.0, 15.41], [0.0, 2.31, 15.41], [1.45, 3.34, 15.41], [1.81, 8.21, 15.41], [5.08, 3.34, 15.41], [4.72, 8.21, 15.41], [0.0, 1.28, 16.87], [3.27, 1.03, 16.87], [3.27, 3.46, 17.04], [0.0, 8.08, 17.04], [0.0, 5.65, 17.22], [3.27, 5.9, 17.22], [1.63, 1.16, 18.68], [4.9, 1.16, 18.68], [0.0, 4.62, 18.68], [3.27, 6.93, 18.68], [4.72, 7.96, 18.68], [5.08, 3.59, 18.68], [1.81, 7.96, 18.68], [1.45, 3.59, 18.68], [3.27, 5.9, 20.13], [0.0, 5.65, 20.13], [0.0, 8.08, 20.31], [3.27, 3.46, 20.31], [3.27, 1.03, 20.49], [0.0, 1.28, 20.49], [4.87, 5.9, 21.9], [1.75, 5.84, 21.91], [3.26, 0.06, 21.99], [0.01, 2.34, 21.91], [1.46, 3.36, 21.83], [1.82, 8.28, 21.98], [5.13, 3.42, 21.87], [4.74, 8.31, 22.02], [-0.03, 1.39, 23.41], [3.24, 1.09, 23.46], [3.38, 3.63, 23.37], [6.52, 8.42, 23.98], [6.61, 6.08, 23.55], [3.37, 6.22, 23.81], [1.61, 1.39, 25.31], [4.68, 1.34, 25.4], [6.68, 4.88, 24.86], [3.26, 6.96, 25.4], [4.73, 7.98, 25.78], [5.16, 3.98, 24.96], [1.86, 7.99, 25.45], [1.49, 3.76, 24.65], [3.18, 5.68, 26.64], [0.37, 5.7, 26.44], [2.92, 0.77, 27.61], [2.02, 1.43, 47.93], [3.38, 8.36, 48.75], [4.76, 8.36, 46.25], [6.4, 1.43, 46.16], [1.54, 1.42, 43.88], [3.18, 8.35, 43.88], [4.81, 8.35, 41.57], [6.44, 1.42, 41.57], [1.54, 1.42, 39.27], [3.18, 8.35, 39.27], [4.81, 8.35, 36.96], [6.44, 1.42, 36.96], [1.54, 1.42, 34.65], [3.18, 8.35, 34.65], [4.81, 8.35, 32.35], [6.44, 1.42, 32.35], [1.57, 1.53, 30.11], [3.2, 8.38, 29.96], [5.44, 8.24, 27.95], [0.07, 1.54, 27.59], [2.02, 6.05, 47.93], [3.38, 3.74, 48.75], [4.76, 3.74, 46.25], [6.4, 6.05, 46.16], [1.54, 6.04, 43.88], [3.18, 3.73, 43.88], [4.81, 3.73, 41.57], [6.44, 6.04, 41.57], [1.54, 6.04, 39.27], [3.18, 3.73, 39.27], [4.81, 3.73, 36.96], [6.44, 6.04, 36.96], [1.54, 6.04, 34.65], [3.18, 3.73, 34.65], [4.81, 3.73, 32.35], [6.44, 6.04, 32.35], [1.64, 5.99, 30.07], [3.31, 3.74, 29.97], [3.75, 3.56, 26.97], [6.01, 5.49, 28.29]], "largest_force_eV_per_A": 0.04}, "notes_on_the_results": {"warnings": ["Ag₂MoO₄'s bare levels, and so the dipole, are those of its partly filled plane, and may be far from a real surface's. So may the line-up, where the crystals hardly bond.", "r²SCAN inverts InSb's bands, at least with spin–orbit coupling, so its shifts are those of its p and s levels at Γ, which were told apart once beforehand. Its edges are less sure for that.", "The joined cell has rearranged, moving an atom of Ag in Ag₂MoO₄ by 2.8 Å and an atom of In in InSb by 1.3 Å, and another search could end elsewhere.", "The crystals have begun to react or mix, and the values include that. These atoms have lost at least half of their shortest bonds to their own crystal, and are bonded to the other: 1 Ag of Ag₂MoO₄ (from O to Sb)."]}, "run_times": ["structure search with the learned potential PET-MAD and D3 (124 atoms): 432 s on 16 vCPUs (AMD EPYC).", "r²SCAN+rVV10 potentials and edges of a bulk crystal in our DFT code, 2 runs (2 to 14 atoms): 5 to 8 s each on 16 vCPUs (AMD EPYC, Intel Xeon).", "HSE06 band edges of a bulk crystal in our DFT code, 2 runs (2 to 14 atoms): 6 to 13 s each on 16 vCPUs (AMD EPYC).", "r²SCAN+rVV10 relaxation of a slab in our DFT code, 3 runs (40 to 124 atoms): 66 to 1,172 s each on 16 vCPUs (Intel Xeon).", "r²SCAN+rVV10 single point of a slab in our DFT code, 3 runs (40 to 124 atoms): 34 to 149 s each on 16 vCPUs (Intel Xeon)."]}